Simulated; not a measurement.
{"material": "R-3m CaCN₂(01-12) on Fm-3m CaF₂(110)", "family": "junctions of semiconductors and insulators", "design": {"substrate": "CaF2", "film": "CaCN2", "fit": 1}, "method": "One abrupt interface between two stoichiometric slabs in vacuum, at 0 K, with the film strained to the substrate. Indices are on the axes of each space group's standard setting. Each crystal was relaxed beforehand in r²SCAN+rVV10 in VASP. The learned potential PET-MAD ranked its faces and endings, and with D3 chose the arrangement, and but for magnetic metals and some other magnets set the film's thinning and inner displacements and each slab's far face, which DFT holds as they are. r²SCAN+rVV10 in our DFT code (PAW, 480 eV, dipole correction) relaxed up to 6 Å on each side of the interface, and the same atoms of each slab alone, for up to three pairs of endings. The values are those of the pair with the highest work of separation less the cost of its two cuts, which is the potential's less what the bare slabs gain in DFT. Band edges are those of the unstrained bulk crystals in HSE06, plus any spin–orbit shift from r²SCAN in VASP, lined up by the atoms' potentials in each slab's middle, and followed to the interface along any field there.", "check_against_measurements": {"summary": "The valence offsets were compared with published measurements on 103 pairs, whatever face was measured, and the conduction offsets on 40, many of them derived from measured gaps. They were 0.91 and 0.93 eV off (root mean square). Half of the valence offsets were within 0.38 eV, but 19 missed by over 1 eV, and the worst by 3.9 eV. Sorted afterwards, those with a face that is said to be made neutral by a partly filled plane, or with a warning of a field, did no better than predicting no change, and those with a gap of over 6 eV were about 1.2 eV off. The work and the dipole are unchecked. About a fifth of the library was added after this comparison: most of its magnets, ordered alloys and semimetals, every crystal of over 24 atoms, and those with Pr, Nd or a noble gas.", "properties": {"valence offset": {"bar": "missed, with a mean error in a change of 0.92 eV, against a bar of 0.35 and 1.76 for predicting no change", "least_change_taken_as_resolved": "0.95 eV"}, "conduction offset": {"bar": "missed, with a mean error in a change of 0.70 eV, against a bar of 0.35 and 1.42 for predicting no change", "least_change_taken_as_resolved": "0.95 eV"}}}, "known_limit": "Our DFT code often warns that a k-mesh, which is shifted off Γ, lacks the crystal's symmetry. For 107 bulk crystals with that warning, the HSE06 gaps were within 0.1 eV of VASP's. Its effect on the slabs is untested.", "warnings": ["Nothing tests how far the two crystals would react in time, or whether this interface could be grown. Other faces, endings or oxygen contents can give very different values."], "substrate": {"formula": "CaF2", "space_group": "Fm-3m", "lattice_lengths_A": [5.427, 5.427, 5.427], "face": "(110)", "cells_in_the_ending": 1, "outer_planes_before_relaxing": "CaF₂, CaF₂ at 1.9 Å", "on_the_relaxed_bare_face": "each element's outermost atom lies at a depth of 0.0 Å for F and 0.2 Å for Ca", "hse06_gap_eV": 9.49, "r2scan_rvv10_gap_without_spin_orbit_coupling_eV": 7.94, "spin_orbit_coupling_included": false, "bare_ionisation_energy_eV": 8.78, "bare_electron_affinity_eV": -0.72}, "film": {"formula": "CaCN2", "space_group": "R-3m", "lattice_lengths_A": [3.667, 3.667, 14.834], "face": "(01-12)", "cells_in_the_ending": 1, "outer_planes_before_relaxing": "N, CaC at 0.5 Å, N at 1.0 Å, N at 2.9 Å", "on_the_relaxed_bare_face": "each element's outermost atom lies at a depth of 0.0 Å for N, 0.3 Å for C and 0.3 Å for Ca", "note": "The lattice lengths are the unstrained crystal's, and the bare levels the strained film's.", "hse06_gap_eV": 4.85, "r2scan_rvv10_gap_without_spin_orbit_coupling_eV": 3.92, "spin_orbit_coupling_included": false, "bare_ionisation_energy_eV": 5.39, "bare_electron_affinity_eV": 0.54}, "fit": "1 cell of CaCN₂(01-12) on 1 of CaF₂(110), with [2-1-10] along [1-10], in 20.8 Å² and 58 atoms; the film is strained by +4.7% and +0.9% in the plane and +0.1% along its normal", "values": {"valence_offset_eV": 4.63, "conduction_offset_eV": -0.01, "work_of_separation_J_per_m2": 1.17, "shortest_distance_across_A": 2.46, "interface_dipole_eV": 1.24, "alignment": "between types I and II, as the two conduction edges are nearly level"}, "standard_errors": {}, "definitions": {"valence_offset_eV": "The film's valence edge less the substrate's.", "conduction_offset_eV": "The film's conduction edge less the substrate's.", "work_of_separation_J_per_m2": "The energy to part the interface into two relaxed slabs, with the film still strained.", "shortest_distance_across_A": "The shortest distance between an atom of the substrate and one of the film.", "interface_dipole_eV": "How far joining raises the film's levels against the substrate's, from where a common vacuum level puts them."}, "search": ["the learned potential PET-MAD, with D3's dispersion, relaxed 32 placings, and has a work of separation of 1.22 J/m² for this one", "CaF₂ ends, before relaxing and in one cell of its face, in CaF₂, CaF₂ at 1.9 Å", "CaCN₂ ends, before relaxing and in one cell of its face, in N, CaC at 0.5 Å, N at 1.0 Å, N at 2.9 Å"], "other_endings": [], "bonding": "shortest distance across 2.46 Å (N–Ca, the film's atom first); contacts within 1.17 times their covalent radii and 0.7 Å of both atoms' shortest: N–Ca 4.8 per nm² at 2.46 Å, Ca–F 9.6 per nm² at 2.47–2.59 Å, C–Ca 4.8 per nm² at 2.59 Å", "structure": {"cell_A": [[3.837, 0.0, 0.0], [0.0, 5.427, 0.0], [0.0, 0.0, 50.4]], "symbols": "Ca F F Ca F F Ca F F Ca F F Ca F F Ca F F Ca F F Ca F F Ca F F Ca F F N Ca C N N Ca C N N Ca C N N Ca C N N Ca C N N Ca C N N Ca C N", "substrate_atoms": 30, "positions_from_the_learned_potential_A": [[1.92, 2.71, 6.76], [0.0, 4.0, 6.58], [0.0, 1.43, 6.57], [0.0, 5.43, 8.43], [1.92, 1.35, 8.54], [1.92, 4.08, 8.54], [1.92, 2.71, 10.46], [0.0, 4.07, 10.42], [0.0, 1.35, 10.42], [0.0, 0.0, 12.35], [1.92, 1.36, 12.35], [1.92, 4.07, 12.35], [1.92, 2.71, 14.27], [0.0, 4.07, 14.27], [0.0, 1.36, 14.27], [0.0, 0.0, 16.19], [1.92, 1.36, 16.19], [1.92, 4.07, 16.19], [1.92, 2.71, 18.11], [0.0, 4.07, 18.11], [0.0, 1.36, 18.11], [3.84, 0.0, 19.99], [1.92, 1.36, 20.05], [1.92, 4.07, 20.06], [1.92, 2.71, 21.98], [0.0, 4.05, 21.97], [0.0, 1.35, 21.93], [3.84, 0.0, 23.77], [1.92, 1.34, 23.86], [1.92, 4.03, 24.04], [3.84, 0.79, 43.83], [1.92, 4.76, 43.47], [0.0, 1.98, 43.54], [0.0, 3.18, 43.22], [1.92, 4.88, 41.08], [0.0, 3.32, 40.72], [1.92, 0.61, 40.65], [1.92, 1.76, 40.23], [0.01, 3.68, 38.3], [1.92, 2.07, 37.78], [0.01, 4.79, 37.78], [0.0, 0.47, 37.26], [1.93, 2.42, 35.38], [0.0, 0.81, 34.86], [1.92, 3.53, 34.86], [1.92, 4.64, 34.34], [0.01, 1.16, 32.46], [1.92, 4.98, 31.93], [0.01, 2.27, 31.94], [0.0, 3.38, 31.41], [1.92, 5.29, 29.48], [0.0, 3.68, 29.01], [1.92, 1.01, 29.02], [1.92, 2.15, 28.57], [0.0, 3.97, 26.6], [1.92, 2.48, 26.02], [0.0, 5.18, 26.38], [3.84, 0.94, 26.05]], "relaxed_positions_A": [[1.92, 2.71, 6.76], [0.0, 4.0, 6.58], [0.0, 1.43, 6.57], [0.0, 5.43, 8.43], [1.92, 1.35, 8.54], [1.92, 4.08, 8.54], [1.92, 2.71, 10.46], [0.0, 4.07, 10.42], [0.0, 1.35, 10.42], [0.0, 0.0, 12.35], [1.92, 1.36, 12.35], [1.92, 4.07, 12.35], [1.92, 2.71, 14.27], [0.0, 4.07, 14.27], [0.0, 1.36, 14.27], [0.0, 0.0, 16.19], [1.92, 1.36, 16.19], [1.92, 4.07, 16.19], [1.92, 2.71, 18.11], [0.0, 4.07, 18.11], [0.0, 1.36, 18.11], [3.84, -0.0, 20.01], [1.92, 1.36, 20.02], [1.92, 4.07, 20.03], [1.92, 2.7, 21.98], [0.0, 4.05, 21.93], [0.0, 1.35, 21.92], [3.84, -0.02, 23.77], [1.92, 1.33, 23.84], [1.92, 4.03, 23.97], [3.84, 0.83, 43.74], [1.92, 4.79, 43.39], [-0.0, 2.01, 43.45], [0.0, 3.21, 43.14], [1.92, 4.91, 40.99], [0.0, 3.36, 40.63], [1.92, 0.64, 40.57], [1.92, 1.79, 40.14], [0.01, 3.71, 38.22], [1.92, 2.11, 37.69], [0.0, 4.82, 37.7], [0.0, 0.5, 37.17], [1.92, 2.45, 35.29], [0.0, 0.84, 34.77], [1.92, 3.56, 34.77], [1.92, 4.67, 34.25], [0.01, 1.19, 32.37], [1.92, 5.01, 31.85], [0.0, 2.3, 31.85], [0.0, 3.41, 31.33], [1.92, 5.31, 29.39], [0.0, 3.7, 28.96], [1.92, 1.04, 28.95], [1.92, 2.18, 28.52], [0.0, 3.95, 26.52], [1.92, 2.46, 26.03], [0.0, 5.17, 26.35], [3.84, 0.93, 26.05]], "largest_force_eV_per_A": 0.056}, "notes_on_the_results": {"warnings": ["In the slab of CaCN₂, the elements' potentials have shifted from the bulk's by amounts that differ by 0.48 eV, and their mean places its edges."]}, "run_times": ["structure search with the learned potential PET-MAD and D3 (58 atoms): 159 s on 16 vCPUs (AMD EPYC).", "r²SCAN+rVV10 potentials and edges of a bulk crystal in our DFT code, 2 runs (3 to 4 atoms): 5 to 9 s each on 16 vCPUs (AMD EPYC, Intel Xeon).", "HSE06 band edges of a bulk crystal in our DFT code, 2 runs (3 to 4 atoms): 5 to 8 s each on 16 vCPUs (Intel Xeon).", "r²SCAN+rVV10 relaxation of a slab in our DFT code, 3 runs (28 to 58 atoms): 29 to 170 s each on 16 vCPUs (Intel Xeon).", "r²SCAN+rVV10 single point of a slab in our DFT code, 3 runs (28 to 58 atoms): 13 to 67 s each on 16 vCPUs (Intel Xeon)."]}